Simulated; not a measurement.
{"material": "F-43m BAs(111)B on P-3m1 GeSb₄Te₇(0001)", "family": "junctions of semiconductors and insulators", "design": {"substrate": "GeSb4Te7", "film": "BAs", "fit": 1}, "method": "Our DFT code. r²SCAN+rVV10 with PAW at 480 eV and a dipole correction, on two stoichiometric slabs that meet at one interface, in vacuum. A metal's slab is about 12 Å thick, and another's about 18 to 22 Å, or less in the densest crystals. The learned potential PET-MAD, with D3, thins the strained film, relaxes each slab's far face, and searches the placings of a few stored endings. It moves a magnetic metal, and some other magnets, only as a whole, and those thin as a usual metal does. For up to three pairs of endings, DFT then relaxes up to 6 Å on each side of the interface, with the rest of the film rigid, and the same atoms of each slab alone. The values are those of the pair with the highest work of separation less the cost of its two cuts, which is the potential's less what the bare slabs gain in DFT. Band edges are the unstrained bulk crystals' in HSE06, plus spin–orbit shifts from r²SCAN in VASP where an element is as heavy as Cu (in a magnet, only with Se, Br, Te or I). They are lined up by the atoms' potentials in each slab's middle, and followed to the interface along any field there. Where a metal's carriers enter r²SCAN's own bands, they are read just behind the relaxed atoms. The crystals were relaxed once beforehand in VASP's r²SCAN+rVV10, and PET-MAD ranked their faces.", "check_against_measurements": {"summary": "The valence offsets were compared with published measurements on 103 pairs, whatever face was measured, and the conduction offsets on 40, many of them derived from measured gaps. They were 0.91 and 0.93 eV off (root mean square). Half of the valence offsets were within 0.38 eV, but 19 missed by over 1 eV, and the worst by 3.9 eV. Sorted afterwards, those with a face that is said to be made neutral by a partly filled plane, or with a warning of a field, did no better than predicting no change, and those with a gap of over 6 eV were about 1.2 eV off. The work and the dipole are unchecked. About a fifth of the library was added after this comparison: most of its magnets, ordered alloys and semimetals, every crystal of over 24 atoms, and those with Pr, Nd or a noble gas.", "properties": {"valence offset": {"bar": "missed, with a mean error in a change of 0.92 eV, against a bar of 0.35 and 1.76 for predicting no change", "least_change_taken_as_resolved": "0.95 eV"}, "conduction offset": {"bar": "missed, with a mean error in a change of 0.70 eV, against a bar of 0.35 and 1.42 for predicting no change", "least_change_taken_as_resolved": "0.95 eV"}}}, "known_limit": "Our DFT code often warns that a k-mesh, which is shifted off Γ, lacks the crystal's symmetry. For 107 bulk crystals with that warning, the HSE06 gaps were within 0.1 eV of VASP's. Its effect on the slabs is untested.", "no_result": "The band edges of bulk GeSb₄Te₇ couldn't be calculated, so no DFT was run on the interface. The electrons did not reach self-consistency.", "run_times": ["structure search with the learned potential PET-MAD and D3 (276 atoms): 1,197 s on 16 vCPUs (AMD EPYC).", "r²SCAN+rVV10 potentials and edges of a bulk crystal in our DFT code, 2 runs (2 to 12 atoms): 4 to 17 s each on 16 vCPUs (AMD EPYC).", "HSE06 band edges of a bulk crystal in our DFT code, 2 runs (2 to 12 atoms): 8 to 36 s each on 16 vCPUs (AMD EPYC, Intel Xeon)."]}